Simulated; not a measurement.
{"material": "Fm-3m Pt(110) on Pnma Sb₂S₃(100)", "family": "metals on semiconductors and insulators", "design": {"substrate": "Sb2S3", "film": "Pt", "fit": 1}, "method": "One abrupt interface between two stoichiometric slabs in vacuum, at 0 K, with the film strained to the substrate. Indices are on the axes of each space group's standard setting. Each crystal was relaxed beforehand in r²SCAN+rVV10 in VASP. The learned potential PET-MAD ranked its faces and endings, and with D3 chose the arrangement, and but for magnetic metals and some other magnets set the film's thinning and inner displacements and each slab's far face, which DFT holds as they are. r²SCAN+rVV10 in our DFT code (PAW, 480 eV, dipole correction) relaxed up to 6 Å on each side of the interface, and the same atoms of each slab alone, for up to three pairs of endings. The values are those of the pair with the highest work of separation less the cost of its two cuts, which is the potential's less what the bare slabs gain in DFT. Band edges are those of the unstrained bulk crystals in HSE06, plus any spin–orbit shift from r²SCAN in VASP, lined up by the atoms' potentials in each slab's middle, and followed to the interface along any field there.", "check_against_measurements": {"summary": "The barriers were compared with published measurements on 249 pairs, whatever face was measured and with a pair's two barriers related by its measured gap, and were 0.45 eV off for electrons and 0.53 for holes (root mean square), with the largest misses on wide gaps. Their differences between two substrates under one metal beat predicting none, though for electrons only narrowly without the gaps of over 5 eV, but those between two metals on one substrate didn't: they were 0.44 eV off against 0.38, though 70% of those measured at 0.2 eV or more had the right sign. The works were compared with those of 62 pairs, mostly from liquid drops on ceramics or glass and then raised by 28% (the median by which the solid metals' calculated surface energies exceed their liquids' measured surface tensions), and were 0.76 J/m² too high on average, most of all on nitrides, SiC and diamond, and their differences were worse than predicting none (1.04 against 0.54 J/m²). The dipole is unchecked. Where two metals' barriers were calculated to differ by 0.65 eV or more, the measured difference was typically a third of that, so a ranking of metals is the calculation's, and may not hold in real contacts. The 25 electron barriers that were calculated at 0.6 eV or less, with 1.5 eV or more for holes, were 0.5 eV too low on average. About a fifth of the library was added after this comparison: most of its magnets, ordered alloys and semimetals, every crystal of over 24 atoms, and those with Pr, Nd or a noble gas. Eleven electron barriers with those metals, seven of them Cr's, were then 0.77 eV off, or 0.43 without Cr on BN, which was 2.2 eV too low. Three more were stopped unfinished.", "properties": {"electron barrier": {"bar": "missed, with an error in a change of substrate of 0.63 eV, against a bar of 0.40 and 1.31 for predicting no change", "least_change_taken_as_resolved": "0.65 eV"}, "hole barrier": {"bar": "missed, with an error in a change of substrate of 0.80 eV, against a bar of 0.40 and 1.71 for predicting no change", "least_change_taken_as_resolved": "0.8 eV"}}, "failed": {"a barrier's change between two metals on one substrate": "an error of 0.44 eV, against a bar of 0.40 and 0.38 for predicting no change", "work of separation": "an error in a change of 1.04 J/m², against a bar of 0.45 and 0.54 for predicting no change"}}, "known_limit": "Against measurements of liquid metals on crystals with a gap, this method's works of separation did worse than predicting no change. They are those of ideal, clean faces, and can be many times the measured ones, above all on diamond, SiC and nitrides.", "warnings": ["Nothing tests how far the two crystals would react in time, or whether this interface could be grown. Other faces, endings or oxygen contents can give very different values."], "caution": "Some of these results are doubtful; see the notes after them.", "substrate": {"formula": "Sb2S3", "space_group": "Pnma", "lattice_lengths_A": [11.443, 3.839, 11.22], "face": "(100)", "cells_in_the_ending": 1, "outer_planes_before_relaxing": "S, SbS at 0.8 Å, SbS at 1.9 Å, SbS at 2.8 Å", "on_the_relaxed_bare_face": "each element's outermost atom lies at a depth of 0.0 Å for S and 0.7 Å for Sb", "hse06_gap_eV": 1.78, "r2scan_rvv10_gap_without_spin_orbit_coupling_eV": 1.47, "spin_orbit_coupling_included": true, "bare_ionisation_energy_eV": 5.79, "bare_electron_affinity_eV": 4.0}, "film": {"formula": "Pt", "space_group": "Fm-3m", "lattice_lengths_A": [3.935, 3.935, 3.935], "face": "(110)", "cells_in_the_ending": 1, "outer_planes_before_relaxing": "Pt, Pt at 1.4 Å, Pt at 2.8 Å", "note": "The lattice lengths are the unstrained crystal's, and the bare levels the strained film's.", "bare_work_function_eV": 5.45}, "fit": "4 cells of Pt(110) on 1 of Sb₂S₃(100), with [001] along [010], in 43.1 Å² and 76 atoms; the film is strained by +0.8% and −2.5% in the plane and +1.7% along its normal", "values": {"electron_barrier_eV": 1.07, "hole_barrier_eV": 0.72, "work_of_separation_J_per_m2": 1.78, "shortest_distance_across_A": 2.25, "interface_dipole_eV": 0.38}, "standard_errors": {}, "definitions": {"electron_barrier_eV": "The substrate's conduction edge less the Fermi level.", "hole_barrier_eV": "The Fermi level less the substrate's valence edge.", "work_of_separation_J_per_m2": "The energy to part the interface into two relaxed slabs, with the film still strained.", "shortest_distance_across_A": "The shortest distance between an atom of the substrate and one of the film.", "interface_dipole_eV": "How far joining raises the film's levels against the substrate's, from where a common vacuum level puts them."}, "search": ["the learned potential PET-MAD, with D3's dispersion, relaxed 32 placings, and has a work of separation of 1.81 J/m² for this one", "Sb₂S₃ ends, before relaxing and in one cell of its face, in S, SbS at 0.8 Å, SbS at 1.9 Å, SbS at 2.8 Å"], "other_endings": [], "bonding": "shortest distance across 2.25 Å (Pt–S, the film's atom first); contacts within 1.17 times their covalent radii and 0.7 Å of both atoms' shortest: Pt–S 7.0 per nm² at 2.25–2.37 Å, Pt–Sb 4.6 per nm² at 2.53–2.63 Å", "structure": {"cell_A": [[3.839, 0.0, 0.0], [0.0, 11.22, 0.0], [0.0, 0.0, 48.0]], "symbols": "S Sb S S Sb Sb S S Sb S S Sb S S Sb Sb S S Sb S S Sb S S Sb Sb S S Sb S S Sb S S Sb Sb S S Sb S Pt Pt Pt Pt Pt Pt Pt Pt Pt Pt Pt Pt Pt Pt Pt Pt Pt Pt Pt Pt Pt Pt Pt Pt Pt Pt Pt Pt Pt Pt Pt Pt Pt Pt Pt Pt", "substrate_atoms": 40, "positions_from_the_learned_potential_A": [[0.95, 2.08, 6.73], [2.87, 0.43, 7.42], [2.87, 4.95, 7.48], [0.96, 9.77, 8.55], [0.95, 3.83, 8.66], [2.87, 7.6, 9.41], [2.87, 1.31, 9.69], [0.95, 6.25, 10.45], [0.95, 10.8, 10.79], [2.87, 9.02, 11.46], [0.96, 3.47, 12.47], [2.88, 5.22, 13.12], [2.88, 0.68, 13.39], [0.96, 6.98, 14.24], [0.96, 1.95, 14.48], [2.88, 9.27, 15.14], [2.88, 4.24, 15.38], [0.96, 10.54, 16.23], [0.96, 6.0, 16.5], [2.88, 7.75, 17.16], [0.96, 2.14, 18.19], [2.88, 0.39, 18.84], [2.88, 4.93, 19.11], [0.96, 9.85, 19.96], [0.96, 3.66, 20.2], [2.88, 7.56, 20.86], [2.88, 1.37, 21.1], [0.96, 6.29, 21.95], [0.96, 10.83, 22.23], [2.88, 9.08, 22.88], [1.08, 3.61, 23.79], [3.08, 5.38, 24.75], [2.91, 0.63, 24.77], [1.11, 6.73, 26.09], [1.09, 2.18, 25.77], [2.61, 9.94, 26.56], [2.99, 3.86, 26.77], [0.61, 11.19, 27.86], [2.24, 5.83, 28.36], [2.41, 8.39, 28.77], [0.44, 5.51, 41.27], [2.36, 6.91, 40.04], [0.44, 8.32, 38.54], [2.36, 6.91, 37.13], [0.44, 5.51, 35.74], [2.35, 6.9, 34.33], [0.43, 5.48, 32.88], [2.36, 6.91, 31.53], [0.39, 5.48, 30.05], [0.44, 8.31, 41.27], [2.36, 9.72, 40.04], [0.44, 11.12, 38.54], [2.36, 9.72, 37.13], [0.44, 8.32, 35.74], [2.36, 9.74, 34.32], [0.44, 8.32, 32.95], [2.38, 9.71, 31.52], [0.46, 8.32, 30.11], [0.44, 11.12, 41.27], [2.36, 1.3, 40.04], [0.44, 2.71, 38.54], [2.36, 1.3, 37.13], [0.44, 11.12, 35.74], [2.35, 1.29, 34.32], [0.45, 11.16, 32.82], [2.37, 1.34, 31.42], [0.47, 11.13, 30.11], [0.44, 2.7, 41.27], [2.36, 4.11, 40.04], [0.44, 5.51, 38.54], [2.36, 4.11, 37.13], [0.44, 2.71, 35.74], [2.35, 4.11, 34.33], [0.43, 2.7, 32.93], [2.34, 4.1, 31.44], [0.43, 2.71, 30.14]], "relaxed_positions_A": [[0.95, 2.08, 6.73], [2.87, 0.43, 7.42], [2.87, 4.95, 7.48], [0.96, 9.77, 8.55], [0.95, 3.83, 8.66], [2.87, 7.6, 9.41], [2.87, 1.31, 9.69], [0.95, 6.25, 10.45], [0.95, 10.8, 10.79], [2.87, 9.02, 11.46], [0.96, 3.47, 12.47], [2.88, 5.22, 13.12], [2.88, 0.68, 13.39], [0.96, 6.98, 14.24], [0.96, 1.95, 14.48], [2.88, 9.27, 15.14], [2.88, 4.24, 15.38], [0.96, 10.54, 16.23], [0.96, 6.0, 16.5], [2.88, 7.75, 17.16], [0.96, 2.14, 18.19], [2.88, 0.39, 18.84], [2.88, 4.93, 19.11], [0.96, 9.85, 19.96], [0.96, 3.66, 20.2], [2.88, 7.56, 20.86], [2.88, 1.37, 21.1], [0.96, 6.29, 21.95], [0.96, 10.83, 22.23], [2.88, 9.08, 22.88], [1.08, 3.61, 23.77], [3.24, 5.42, 24.72], [2.93, 0.64, 24.76], [1.09, 6.8, 26.08], [1.12, 2.18, 25.75], [2.58, 9.93, 26.58], [3.02, 3.89, 26.75], [0.58, 11.18, 27.9], [2.22, 5.8, 28.36], [2.4, 8.35, 28.78], [0.43, 5.51, 41.28], [2.35, 6.91, 40.05], [0.43, 8.31, 38.56], [2.35, 6.91, 37.14], [0.43, 5.51, 35.75], [2.35, 6.91, 34.35], [0.42, 5.49, 32.91], [2.35, 6.92, 31.57], [0.36, 5.49, 30.06], [0.43, 8.31, 41.28], [2.35, 9.72, 40.05], [0.43, 11.12, 38.56], [2.35, 9.72, 37.14], [0.43, 8.31, 35.75], [2.35, 9.74, 34.35], [0.43, 8.33, 32.98], [2.37, 9.73, 31.54], [0.45, 8.33, 30.13], [0.43, 11.12, 41.28], [2.35, 1.3, 40.05], [0.43, 2.7, 38.56], [2.35, 1.3, 37.14], [0.43, 11.12, 35.75], [2.35, 1.29, 34.34], [0.44, 11.16, 32.87], [2.36, 1.36, 31.48], [0.46, 11.17, 30.15], [0.43, 2.7, 41.28], [2.35, 4.1, 40.05], [0.43, 5.51, 38.56], [2.35, 4.11, 37.14], [0.43, 2.7, 35.75], [2.35, 4.11, 34.35], [0.43, 2.71, 32.98], [2.33, 4.12, 31.49], [0.42, 2.75, 30.19]], "largest_force_eV_per_A": 0.029}, "notes_on_the_results": {"warnings": ["The joined cell has rearranged, moving an atom of Sb in Sb₂S₃ by 1.3 Å, and another search could end elsewhere."]}, "run_times": ["structure search with the learned potential PET-MAD and D3 (76 atoms): 121 s on 16 vCPUs (Intel Xeon).", "r²SCAN+rVV10 potentials and edges of a bulk crystal in our DFT code (20 atoms): 6 s on 16 vCPUs (AMD EPYC).", "HSE06 band edges of a bulk crystal in our DFT code (20 atoms): 18 s on 16 vCPUs (AMD EPYC).", "r²SCAN+rVV10 relaxation of a slab in our DFT code, 3 runs (36 to 76 atoms): 38 to 203 s each on 16 vCPUs (AMD EPYC).", "r²SCAN+rVV10 single point of a slab in our DFT code, 3 runs (36 to 76 atoms): 48 to 177 s each on 16 vCPUs (AMD EPYC, Intel Xeon)."]}